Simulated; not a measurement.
{"formula": "HfNbTe4", "space_group": "C2/m", "property": "magnetic ground state among collinear orders", "method": {"name": "r²SCAN+rVV10", "program": "dft", "known_error": "On metals with no moment on V to Ni or in an f shell in our tests, it told rightly whether a magnet has a net moment or is an antiferromagnet in 4 of 7, gave moments to 7 of 18 that have no magnetic order, and made weak magnets' moments several times too large. Its competing phases and elements may have used any of our builds. Put on one zero, their energies agreed within 0.13 meV per atom in nine of ten, but about one magnetic run in fifty ended in another state."}, "notes": ["The moments are spins alone, and a site's is that within a sphere whose radius is about 0.4 of its atom's shortest bond.", "The values with spin–orbit coupling rest on a further run, with no atom moved and the spins started along c. All the others leave it out.", "The polarisation is averaged over about 0.1 eV."], "caution": "Some of these results are doubtful; see the notes after them.", "values": {"magnetic_order": "ferromagnetic", "kind_of_order_is_decided_in_this_method": false, "net_moment_μB_per_formula_unit": 0.51, "magnetisation_T": 0.034, "site_moments_μB": {"Hf": 0.03, "Nb": 0.37}, "spin_polarisation_at_fermi_level_percent": 25, "with_spin_orbit": {"sizes_of_spin_moments_μB": {"Nb": 0.5}, "net_spin_moment_μB_per_formula_unit": 0.67}, "without_it_on_the_same_k_points": {"sizes_of_spin_moments_μB": {"Nb": 0.45}, "net_spin_moment_μB_per_formula_unit": 0.61}, "list_of_orders": [{"order": "spins opposed in all of the Nb–Nb pairs at 3.82 Å, all at 6.64 Å and half at 7.81 Å", "energy_meV_per_magnetic_atom": -3.1}, {"order": "spins opposed in none of the Nb–Nb pairs at 3.82 Å, all at 6.64 Å and none at 7.81 Å (0.2 μB on Nb)", "energy_meV_per_magnetic_atom": -2.0}, {"order": "spins opposed in none of the Nb–Nb pairs at 3.82 Å, none at 6.64 Å and all at 7.81 Å", "energy_meV_per_magnetic_atom": -1.6}, {"order": "parallel spins", "energy_meV_per_magnetic_atom": 0}]}, "structure": {"cell": {"a": 15.139, "b": 3.817, "c": 6.637, "beta": 115.93}, "sites": [["Hf", "2a", 0, 0, 0], ["Nb", "2d", 0, 0.5, 0.5], ["Te", "4i", 0.1306, 0, 0.7934], ["Te", "4i", 0.3681, 0, 0.6977]], "relaxed_in": "r²SCAN+rVV10", "starting_structure": "a guess, made by putting other elements into a structure that a learned potential had relaxed, and scaling its cell"}, "ground_state": {"method": "r²SCAN+rVV10", "program": "dft", "energy_above_hull_meV_per_atom": 50}, "notes_on_the_results": {"notes": ["By their coarse meshes of k-points, the list's energies can be several meV off.", "The magnetic order is undecided, since the lowest states are too close to rank with confidence. One of them has opposed spins and no net moment, and the values are for another. DFT often gives a metal weak moments that the real one lacks, so this one's may not be real.", "This is the lowest state found from eight collinear starts. The list's distances and energies, per Nb, are from rougher runs with fewer k-points, on the structure relaxed from parallel spins. With the two compared states relaxed and with the full k-points, the best other state lies 2.8 meV per Nb higher. The list leaves out the state without moments, which lies at +1.5."]}}